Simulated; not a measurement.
{"material": "amorphous Al₄₁Si₄₁Ta₁₈ oxynitride with 38% N", "family": "silicate, aluminate and oxynitride glasses", "design": {"Al": 41, "Mg": 0, "Sr": 0, "La": 0, "Y": 0, "Sc": 0, "Ta": 18, "Ti": 0, "nitrogen": 38}, "nominal_atomic_percent": {"Al": 15.87, "Si": 15.87, "Ta": 6.97, "O": 38.01, "N": 23.29}, "method": "One small cell of this glass, which a learned potential quenched from the melt. r²SCAN in the DFT code relaxed the atoms without spin, in a cell whose volume the potential had set, and HSE06 was run on the result. A gap lies between a cell's highest filled and lowest empty levels at Γ, so tail and defect states count. The formation energy is from the elements' crystals and O₂ and N₂ molecules, with no correction. The quench is many orders of magnitude faster than any real melt's, and the glass has no hydrogen or pores, so a deposited film may be denser or lighter. This composition may crystallise, unmix or lose nitrogen when it is really melted.", "check_against_measurements": "None of these values has been checked against measurements.", "atoms_in_the_cell": {"Al": 13, "N": 19, "O": 30, "Si": 12, "Ta": 6}, "shows_crystalline_order": false, "formation_energy_ev_per_atom": -2.204, "r2scan_gap_ev": 2.613, "hse06_gap_ev": 3.517, "relaxation": {"converged": true, "steps": 7, "energy_change_ev": -0.254, "largest_force_left_ev_per_angstrom": 0.022}, "structure_from_the_learned_potential": {"cubic_cell_side_angstrom": 10.001, "positions_angstrom": {"Al": [[4.464, 4.603, 1.618], [7.468, 2.048, 8.097], [1.155, 1.419, 5.174], [8.054, 4.356, 9.539], [9.526, 1.439, 2.608], [7.383, 4.855, 2.403], [0.409, 8.887, 9.286], [8.395, 2.963, 5.131], [0.577, 4.418, 1.671], [0.535, 6.856, 3.999], [7.123, 5.551, 5.446], [4.553, 5.826, 6.021], [5.493, 4.698, 8.459]], "N": [[6.285, 6.346, 1.925], [3.329, 3.493, 2.618], [5.548, 0.418, 0.931], [3.364, 4.671, 5.225], [5.783, 1.256, 3.993], [2.381, 1.06, 3.813], [3.759, 9.914, 8.69], [3.386, 8.474, 1.05], [3.784, 6.003, 2.711], [5.9, 8.235, 9.248], [1.161, 5.265, 3.242], [2.946, 1.262, 0.976], [3.204, 8.844, 5.845], [1.895, 8.004, 3.422], [7.256, 2.106, 6.27], [7.72, 8.401, 0.906], [0.464, 7.843, 0.818], [0.844, 2.477, 1.716], [1.763, 3.081, 9.113]], "O": [[0.8, 7.305, 5.758], [9.058, 7.199, 3.096], [9.49, 9.747, 2.494], [9.497, 3.941, 6.103], [3.796, 4.083, 7.741], [9.658, 1.976, 4.322], [6.601, 3.379, 8.939], [1.809, 5.295, 0.549], [6.019, 5.014, 6.728], [6.014, 3.73, 1.891], [9.011, 8.183, 8.366], [5.703, 6.363, 4.651], [7.442, 0.592, 9.007], [1.827, 2.678, 6.338], [9.224, 5.24, 8.495], [4.449, 2.154, 6.116], [4.919, 8.464, 3.409], [5.746, 9.862, 6.442], [0.647, 0.585, 9.52], [8.348, 6.536, 6.157], [4.174, 4.843, 9.861], [8.991, 2.845, 8.709], [8.755, 4.569, 1.244], [4.299, 6.878, 7.371], [0.788, 0.002, 6.098], [6.819, 5.738, 9.468], [1.409, 8.151, 7.96], [7.663, 4.397, 4.149], [7.928, 1.911, 2.119], [1.597, 5.298, 7.909]], "Si": [[2.487, 2.054, 2.422], [5.845, 1.344, 5.699], [2.804, 4.814, 3.605], [3.904, 9.963, 0.367], [5.208, 6.892, 3.127], [6.644, 7.13, 0.372], [6.761, 9.547, 9.993], [9.156, 8.305, 1.871], [1.632, 8.673, 6.416], [2.617, 4.593, 9.129], [1.51, 1.765, 0.161], [3.378, 3.327, 6.297]], "Ta": [[2.187, 7.221, 1.607], [3.223, 9.225, 3.964], [9.687, 6.782, 7.428], [0.407, 3.692, 7.719], [4.715, 8.768, 7.639], [6.111, 1.761, 2.266]]}}, "structure_relaxed_by_dft": {"cubic_cell_side_angstrom": 10.001, "positions_angstrom": {"Al": [[4.461, 4.598, 1.642], [7.478, 2.036, 8.053], [1.166, 1.427, 5.184], [8.067, 4.346, 9.526], [9.547, 1.431, 2.641], [7.374, 4.86, 2.396], [0.408, 8.882, 9.293], [8.397, 2.974, 5.119], [0.608, 4.405, 1.69], [0.557, 6.865, 3.982], [7.113, 5.56, 5.466], [4.536, 5.859, 6.029], [5.494, 4.68, 8.471]], "N": [[6.306, 6.362, 1.925], [3.296, 3.487, 2.601], [5.551, 0.414, 0.905], [3.362, 4.684, 5.239], [5.645, 1.234, 3.959], [2.345, 1.055, 3.822], [3.763, 9.928, 8.661], [3.403, 8.442, 0.954], [3.804, 5.983, 2.733], [5.925, 8.228, 9.226], [1.162, 5.25, 3.273], [2.912, 1.197, 1.001], [3.186, 8.854, 5.812], [1.908, 8.031, 3.38], [7.227, 2.118, 6.222], [7.75, 8.418, 0.892], [0.49, 7.882, 0.826], [0.836, 2.463, 1.71], [1.755, 3.065, 9.151]], "O": [[0.776, 7.335, 5.738], [9.076, 7.216, 3.097], [9.529, 9.752, 2.508], [9.457, 3.914, 6.157], [3.792, 4.053, 7.771], [9.678, 2.004, 4.335], [6.62, 3.367, 8.922], [1.828, 5.277, 0.544], [5.998, 5.042, 6.747], [6.005, 3.728, 1.922], [8.988, 8.121, 8.386], [5.706, 6.375, 4.661], [7.467, 0.579, 8.97], [1.813, 2.705, 6.36], [9.282, 5.246, 8.533], [4.429, 2.174, 6.103], [4.916, 8.457, 3.383], [5.725, 9.894, 6.427], [0.624, 0.579, 9.496], [8.354, 6.523, 6.184], [4.191, 4.838, 9.874], [9.004, 2.846, 8.695], [8.758, 4.552, 1.246], [4.245, 6.904, 7.371], [0.764, 0.032, 6.134], [6.84, 5.73, 9.472], [1.369, 8.147, 7.93], [7.669, 4.424, 4.156], [7.917, 1.902, 2.215], [1.615, 5.273, 7.91]], "Si": [[2.469, 2.032, 2.438], [5.807, 1.356, 5.658], [2.812, 4.815, 3.611], [3.928, 9.967, 0.346], [5.211, 6.892, 3.127], [6.671, 7.136, 0.368], [6.775, 9.554, 9.977], [9.179, 8.319, 1.875], [1.611, 8.693, 6.394], [2.631, 4.557, 9.16], [1.491, 1.737, 0.176], [3.37, 3.35, 6.305]], "Ta": [[2.208, 7.245, 1.566], [3.249, 9.243, 3.96], [9.706, 6.78, 7.424], [0.443, 3.69, 7.736], [4.747, 8.774, 7.636], [6.098, 1.744, 2.263]]}}, "run_times": ["a learned potential's quench at 7 K/ps in LAMMPS, 4 melts to a run, 4 runs (398 to 403 atoms): 4,607 to 5,940 s each on 4 vCPUs (AMD EPYC).", "a learned potential's quench of 6 small cells in LAMMPS (83 atoms): 206 s on 4 vCPUs (AMD EPYC).", "r²SCAN relaxation, 6 runs (80 to 83 atoms): 42 to 89 s each on 16 vCPUs (Intel Xeon).", "r²SCAN single point, 6 runs (80 to 83 atoms): 9 to 13 s each on 16 vCPUs (Intel Xeon).", "HSE06 single point, 6 runs (80 to 83 atoms): 20 to 29 s each on 16 vCPUs (Intel Xeon)."]}